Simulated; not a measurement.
{"series": "Wet etching by water, helped by NH₃, with 3 further water molecules: Si–Si bonds of a centre with F in cages cut from silicon", "what_changes": "the site", "about": "These values are gathered from the members' own records, and the series may have further members that aren't given here. A pair of members is compared in the methods that have both. The methods disagree on it if two put it in opposite orders, each by more than any stated margin, and it's otherwise too close to tell if one is within that margin. Signs are counted likewise. A percentage is null where the mean size is within the margin. Agreement between methods doesn't show that they're right.", "quantities": [{"quantity": "the free-energy barrier at 25 °C, in kJ/mol, as the largest rise from the separate reactants, their complex or an intermediate", "methods_and_checks": ["Each cluster is a free molecule, whose name gives the bond that breaks after a dash, or as atoms 1 and 2 of its SMILES, and one step's rate isn't a film's etch rate. The functionals' values are def2-TZVPD single points by PySCF 2.15.1, in SMD water unless another continuum is named, on B3LYP-D4's structures, which a learned potential proposed, and with B3LYP-D4's vibrations. Any CCSD(T) is Psi4 1.11's DLPNO, with MP2's correction to the basis limit and ωB97M-V's solvation. The separate reactants are the cluster alone, and the etchant with its waters, each at 1 mol/L but for water, which is pure. Every method's barrier is along the path whose top is the lowest found by ωB97M-V, though it may start from a minimum beside that path, and every method's highest free energy is on that same path, which needn't be the lowest by the other methods. These calculations missed their check against measurements. ωB97M-V's barriers are 13 kJ/mol (17%) off on average for molecules in water, and order 49 of 53 clearly different pairs rightly, but its differences are about as far off as the measured ones are large. Against films' etch rates it's 27 kJ/mol (30%) off for Si, Ge and their compounds, and 44 (54%) too low for metals' oxides. It orders only 24 of 35 clear pairs of films rightly, and wrongly makes nitride faster than silica in dilute HF, and Ge slower than Si in H₂O₂.", "Water's own path also runs in such a bath, so a barrier above water's doesn't mean that this etchant slows the step."], "members": [{"member": "SiF–Si at a corner of a ten-atom cage cut from silicon and capped with H, as on a (111) face", "note": "Associative.", "ωB97M-V": 49.8, "PBE0-D3(BJ)": 47.7, "r²SCAN-D4": 44.0, "LC-ωPBE-D3(BJ)": 62.8, "ωB97M-V in C-PCM": 54.8}, {"member": "SiF₂–Si on an edge of a ten-atom cage cut from silicon and capped with H, as on a (100) face", "note": "Associative.", "ωB97M-V": 29.2, "PBE0-D3(BJ)": 38.0, "r²SCAN-D4": 32.0, "LC-ωPBE-D3(BJ)": 49.9, "ωB97M-V in C-PCM": 33.9}], "agreement": {"margin": 4.0, "all methods": {"on_each_member's_sign": {"agree": 2, "disagree": 0}, "on_each_pair's_order": {"agree": 1, "disagree": 0}}, "PBE0-D3(BJ) against ωB97M-V": {"on_each_member's_sign": {"agree": 2, "disagree": 0}, "on_each_pair's_order": {"agree": 1, "disagree": 0}, "mean_difference": 3.35, "mean_absolute_difference_as_percent_of_the_mean_size": 13.8, "mean_absolute_difference_in_changes_between_members_as_percent_of_their_mean_size": 52.9}, "r²SCAN-D4 against ωB97M-V": {"on_each_member's_sign": {"agree": 2, "disagree": 0}, "on_each_pair's_order": {"agree": 1, "disagree": 0}, "mean_difference": -1.5, "mean_absolute_difference_as_percent_of_the_mean_size": 10.9, "mean_absolute_difference_in_changes_between_members_as_percent_of_their_mean_size": 41.7}, "LC-ωPBE-D3(BJ) against ωB97M-V": {"on_each_member's_sign": {"agree": 2, "disagree": 0}, "on_each_pair's_order": {"agree": 1, "disagree": 0}, "mean_difference": 16.9, "mean_absolute_difference_as_percent_of_the_mean_size": 42.7, "mean_absolute_difference_in_changes_between_members_as_percent_of_their_mean_size": 37.4}, "ωB97M-V in C-PCM against ωB97M-V": {"on_each_member's_sign": {"agree": 2, "disagree": 0}, "on_each_pair's_order": {"agree": 1, "disagree": 0}, "mean_difference": 4.85, "mean_absolute_difference_as_percent_of_the_mean_size": 12.3, "mean_absolute_difference_in_changes_between_members_as_percent_of_their_mean_size": 1.5}}}, {"quantity": "the path's highest free energy above the separate reactants at 25 °C, in kJ/mol", "methods_and_checks": ["Each cluster is a free molecule, whose name gives the bond that breaks after a dash, or as atoms 1 and 2 of its SMILES, and one step's rate isn't a film's etch rate. The functionals' values are def2-TZVPD single points by PySCF 2.15.1, in SMD water unless another continuum is named, on B3LYP-D4's structures, which a learned potential proposed, and with B3LYP-D4's vibrations. Any CCSD(T) is Psi4 1.11's DLPNO, with MP2's correction to the basis limit and ωB97M-V's solvation. The separate reactants are the cluster alone, and the etchant with its waters, each at 1 mol/L but for water, which is pure. Every method's barrier is along the path whose top is the lowest found by ωB97M-V, though it may start from a minimum beside that path, and every method's highest free energy is on that same path, which needn't be the lowest by the other methods. These calculations missed their check against measurements. ωB97M-V's barriers are 13 kJ/mol (17%) off on average for molecules in water, and order 49 of 53 clearly different pairs rightly, but its differences are about as far off as the measured ones are large. Against films' etch rates it's 27 kJ/mol (30%) off for Si, Ge and their compounds, and 44 (54%) too low for metals' oxides. It orders only 24 of 35 clear pairs of films rightly, and wrongly makes nitride faster than silica in dilute HF, and Ge slower than Si in H₂O₂.", "Water's own path also runs in such a bath, so a barrier above water's doesn't mean that this etchant slows the step."], "members": [{"member": "SiF–Si at a corner of a ten-atom cage cut from silicon and capped with H, as on a (111) face", "ωB97M-V": 49.8, "PBE0-D3(BJ)": 47.7, "r²SCAN-D4": 44.0, "LC-ωPBE-D3(BJ)": 62.8, "ωB97M-V in C-PCM": 54.8}, {"member": "SiF₂–Si on an edge of a ten-atom cage cut from silicon and capped with H, as on a (100) face", "ωB97M-V": 29.2, "PBE0-D3(BJ)": 38.0, "r²SCAN-D4": 32.0, "LC-ωPBE-D3(BJ)": 31.9, "ωB97M-V in C-PCM": 33.9}], "agreement": {"margin": 4.0, "all methods": {"on_each_member's_sign": {"agree": 2, "disagree": 0}, "on_each_pair's_order": {"agree": 1, "disagree": 0}}, "PBE0-D3(BJ) against ωB97M-V": {"on_each_member's_sign": {"agree": 2, "disagree": 0}, "on_each_pair's_order": {"agree": 1, "disagree": 0}, "mean_difference": 3.35, "mean_absolute_difference_as_percent_of_the_mean_size": 13.8, "mean_absolute_difference_in_changes_between_members_as_percent_of_their_mean_size": 52.9}, "r²SCAN-D4 against ωB97M-V": {"on_each_member's_sign": {"agree": 2, "disagree": 0}, "on_each_pair's_order": {"agree": 1, "disagree": 0}, "mean_difference": -1.5, "mean_absolute_difference_as_percent_of_the_mean_size": 10.9, "mean_absolute_difference_in_changes_between_members_as_percent_of_their_mean_size": 41.7}, "LC-ωPBE-D3(BJ) against ωB97M-V": {"on_each_member's_sign": {"agree": 2, "disagree": 0}, "on_each_pair's_order": {"agree": 1, "disagree": 0}, "mean_difference": 7.85, "mean_absolute_difference_as_percent_of_the_mean_size": 19.9, "mean_absolute_difference_in_changes_between_members_as_percent_of_their_mean_size": 50.0}, "ωB97M-V in C-PCM against ωB97M-V": {"on_each_member's_sign": {"agree": 2, "disagree": 0}, "on_each_pair's_order": {"agree": 1, "disagree": 0}, "mean_difference": 4.85, "mean_absolute_difference_as_percent_of_the_mean_size": 12.3, "mean_absolute_difference_in_changes_between_members_as_percent_of_their_mean_size": 1.5}}}]}